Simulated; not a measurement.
{"formula": "BaPd8O16", "space_group": "Pc", "property": "orbital make-up of the electronic states", "method": {"name": "r²SCAN, with Löwdin's projections of the states", "program": "our DFT code", "known_error": "In our tests on 61 crystals, our DFT code and VASP agreed within 0.05 eV on a centre and 1 point on a share nine times in ten, but another choice of orbitals often changes a share by 10 to 60% of itself, and typically moves a centre by 0.1 eV, or by 0.3 for an early metal's d and 0.7 for a metal's p."}, "notes": ["Our DFT code projects the states on free atoms' orbitals, made orthogonal by Löwdin's method, and our own script averages over energy, so counts and shares are approximate.", "A shell's centre is the mean energy of the middle 80% of its filled states, over all its element's atoms, and its marks are the means around their 10% and 90% points. Its count includes its share of the bonds, so a formally empty shell has one too.", "What a shell has below the lowest energy that is counted, as in the 2s bands of N, O and F, is left out, so its count can be short.", "Energies are from the Fermi level, and states are counted down to −12 eV, or −17 for Ba 5p. A shell may have gaps between its marks, so its centre is a mean and needn't be a level. Weight in a distant band can pull a mark far out, and the centre too.", "Densities of states are of both spins, and are converged to about 5%, except beside narrow peaks and in dips. Those at the Fermi level are averaged over about 0.1 eV, so beside a steep edge they take in its tail.", "The rest of the states lies in shells that aren't named, such as most elements' outer s, or in no orbital, as between the atoms. Most metals' empty p shells aren't projected on, so their neighbours' counts and shares take in part of that weight.", "The empty d shell of Ba is projected on for the shares, and not for the counts.", "The d shell of Ba is wide enough to take in part of the neighbours' states, so its weight at the Fermi level can be too high.", "These states are calculated without spin–orbit coupling, which would split Ba 5p.", "The remaining notes are on the crystal's structure and ground state.", "Without a U, r²SCAN can turn an insulating oxide or halide with moments into a metal.", "r²SCAN can give a metal moments that are too large, or that the real one lacks, and can choose the wrong order."], "values": {"filled_shells": {"Ba 5p": {"electrons_per_atom": 5.9, "centre_eV": -12.43, "lower_mark_eV": -12.5, "upper_mark_eV": -12.0}, "Pd 4d": {"electrons_per_atom": 7.9, "centre_eV": -4.71, "lower_mark_eV": -7.6, "upper_mark_eV": -1.9}, "O 2p": {"electrons_per_atom": 4.8, "centre_eV": -4.56, "lower_mark_eV": -7.5, "upper_mark_eV": -1.8}}, "states_at_the_fermi_level_per_eV_per_atom": 0.32, "mean_states_per_eV_per_atom_in_ranges_from_the_fermi_level": {"−1.5 to 0 eV": 0.23, "−0.3 to 0 eV": 0.26, "0 to 0.3 eV": 0.55, "0 to 1.5 eV": 0.53}, "shares_at_the_fermi_level_percent": {"Pd 4d": 48, "O 2p": 41, "Ba 5d": 1, "the rest": 10}, "states_at_the_fermi_level_per_eV_per_atom_of_its_element": {"Ba 5d": 0.065, "Pd 4d": 0.48, "O 2p": 0.21}}, "structure": {"cell": {"a": 9.658, "b": 6.189, "c": 13.927, "beta": 131.74}, "sites": [["Ba", "2a", 0, 0.1283, 0], ["Pd", "2a", 0.1789, 0.1251, 0.3365], ["Pd", "2a", 0.18, 0.3756, 0.8336], ["Pd", "2a", 0.465, 0.3744, 0.6386], ["Pd", "2a", 0.471, 0.1248, 0.1416], ["Pd", "2a", 0.526, 0.1251, 0.8524], ["Pd", "2a", 0.5354, 0.3756, 0.3567], ["Pd", "2a", 0.8139, 0.1259, 0.6588], ["Pd", "2a", 0.814, 0.3751, 0.1611], ["O", "2a", 0.0637, 0.3696, 0.2063], ["O", "2a", 0.0653, 0.1206, 0.7069], ["O", "2a", 0.251, 0.3776, 0.4509], ["O", "2a", 0.2538, 0.1276, 0.953], ["O", "2a", 0.3459, 0.1209, 0.6572], ["O", "2a", 0.3528, 0.3716, 0.1622], ["O", "2a", 0.3993, 0.1266, 0.353], ["O", "2a", 0.4131, 0.3762, 0.8665], ["O", "2a", 0.5736, 0.1264, 0.6169], ["O", "2a", 0.5769, 0.3766, 0.1213], ["O", "2a", 0.652, 0.3654, 0.834], ["O", "2a", 0.6539, 0.1166, 0.3371], ["O", "2a", 0.7401, 0.1259, 0.0419], ["O", "2a", 0.7449, 0.3769, 0.5443], ["O", "2a", 0.9226, 0.1202, 0.2874], ["O", "2a", 0.9275, 0.371, 0.7879]], "relaxed_in": "r²SCAN", "starting_structure": "a guess, made by putting other elements into another crystal's structure, and relaxing or resizing it with learned potentials"}, "ground_state": {"method": "r²SCAN", "program": "our DFT code", "energy_above_hull_meV_per_atom": 0, "magnetic_order": "ferromagnetic"}, "notes_on_the_results": {"notes": ["Within 1.5 eV of the Fermi level the density of states, per eV and atom and averaged over about 0.1 eV, is highest (0.81) at the upper end of that range. Unaveraged, it is under 0.002, as in a gap or a very light band, from about −0.82 to −0.32 eV.", "The remaining notes are on the crystal's structure and ground state.", "The crystal's relaxation began in space group P2/c with 50 atoms in the primitive cell, and didn't keep that symmetry.", "The ground state's Fermi level lies about 0.3 eV above a gap of about 0.5 eV, with 4 electrons between them for every 50 atoms."]}, "run_times": {"this_property": ["Our DFT code, r²SCAN single point with density of states, 2 runs (50 atoms, 96 k-points, 539-point k-mesh for the density of states, spin-polarised): 41 min each on 16 vCPUs (AMD EPYC).", "Of these, the runs added for the analysis of the shells (methods run: r²SCAN) used 11 vCPU-hours.", "Of these, the runs added for the analysis of the Fermi level (methods run: r²SCAN) used 11 vCPU-hours.", "A calculation may also rest on runs that weren't added for it."]}}